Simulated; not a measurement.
{"formula": "La5As4Te", "space_group": "C2/m", "property": "orbital make-up of the electronic states", "method": {"name": "r²SCAN+rVV10, with Löwdin's projections of the states", "program": "our DFT code", "known_error": "In our tests on 61 crystals, our DFT code and VASP agreed within 0.05 eV on a centre and 1 point on a share nine times in ten, but another choice of orbitals often changes a share by 10 to 60% of itself, and typically moves a centre by 0.1 eV, or by 0.3 for an early metal's d and 0.7 for a metal's p."}, "notes": ["Our DFT code projects the states on free atoms' orbitals, made orthogonal by Löwdin's method, and our own script averages over energy, so counts and shares are approximate.", "A shell's centre is the mean energy of the middle 80% of its filled states, over all its element's atoms, and its marks are the means around their 10% and 90% points. Its count includes its share of the bonds, so a formally empty shell has one too.", "Energies are from the Fermi level, and states are counted down to −12 eV, or −17 for La 5d, As 4s, As 4p, Te 5s and Te 5p. A shell may have gaps between its marks, so its centre is a mean and needn't be a level. Weight in a distant band can pull a mark far out, and the centre too.", "Densities of states are of both spins, and are converged to about 5%, except beside narrow peaks and in dips. Those at the Fermi level are averaged over about 0.1 eV, so beside a steep edge they take in its tail.", "The rest of the states lies in shells that aren't named, such as most elements' outer s, or in no orbital, as between the atoms. Most metals' empty p shells aren't projected on, so their neighbours' counts and shares take in part of that weight.", "The d shell of La is wide enough to take in part of the neighbours' states, so its weight in the filled states and at the Fermi level can be too high.", "The f shell of La is empty in the free atom, so its count is mixed in from other states, and its weight in the filled states and at the Fermi level depends much on the projection.", "These states are calculated without spin–orbit coupling, which would split Te 5p."], "structure": {"cell": {"a": 14.628, "b": 4.395, "c": 10.812, "beta": 119.63}, "sites": [["La", "2a", 0, 0, 0], ["La", "4i", 0.2052, 0, 0.8121], ["La", "4i", 0.3923, 0, 0.6093], ["As", "4i", 0.2031, 0, 0.2983], ["As", "4i", 0.4026, 0, 0.1031], ["Te", "2c", 0, 0, 0.5]], "relaxed_in": "r²SCAN+rVV10", "starting_structure": "a guess, made by putting other elements into another crystal's structure, and relaxing or resizing it with learned potentials"}, "values": {"filled_shells": {"La 5d": {"electrons_per_atom": 1.9, "centre_eV": null, "lower_mark_eV": null, "upper_mark_eV": -1.2}, "La 4f": {"electrons_per_atom": 0.2, "centre_eV": -2.05, "lower_mark_eV": -5.0, "upper_mark_eV": -0.9}, "As 4s": {"electrons_per_atom": 1.5, "centre_eV": -10.29, "lower_mark_eV": -10.5, "upper_mark_eV": -10.0}, "As 4p": {"electrons_per_atom": 3.8, "centre_eV": -2.3, "lower_mark_eV": -3.3, "upper_mark_eV": -1.6}, "Te 5s": {"electrons_per_atom": 1.6, "centre_eV": -11.84, "lower_mark_eV": -11.9, "upper_mark_eV": -11.5}, "Te 5p": {"electrons_per_atom": 4.4, "centre_eV": -3.57, "lower_mark_eV": -4.2, "upper_mark_eV": -2.3}}, "states_at_the_fermi_level_per_eV_per_atom": 0.25, "mean_states_per_eV_per_atom_in_ranges_from_the_fermi_level": {"−1.5 to 0 eV": 0.14, "−0.3 to 0 eV": 0.2, "0 to 0.3 eV": 0.3, "0 to 1.5 eV": 0.62}, "shares_at_the_fermi_level_percent": {"La 5d": 76, "La 4f": 9, "As 4p": 9, "Te 5p": 2, "the rest": 3}, "states_at_the_fermi_level_per_eV_per_atom_of_its_element": {"La 5d": 0.37, "La 4f": 0.047, "As 4s": 0.001, "As 4p": 0.058, "Te 5s": 0.001, "Te 5p": 0.043}}, "ground_state": {"method": "r²SCAN+rVV10", "program": "our DFT code", "energy_above_hull_meV_per_atom": 0, "magnetic_order": "none"}, "notes_on_the_results": {"notes": ["Part of La 5d lies far down, among the s bands, which pull its lower mark down to −8.4 eV, and can pull its centre too, which comes out at −2.88 eV, so neither is given as a value.", "Within 1.5 eV of the Fermi level the density of states, per eV and atom and averaged over about 0.1 eV, is highest (1.26) at the upper end of that range. Unaveraged, it is under 0.002, as in a gap or a very light band, from about −1.03 to −0.83 eV."]}, "run_times": {"this_property": ["Our DFT code, r²SCAN+rVV10 single point with density of states (10 atoms, 9×9×9 k-mesh, 16×16×16 k-mesh for the density of states): 10 min on 16 vCPUs (AMD EPYC)."]}}